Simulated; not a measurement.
{"material": "P6₃/mmc C(0001) on P-3m1 SrZn₂P₂(0001)", "family": "metals on semiconductors and insulators", "design": {"substrate": "SrZn2P2", "film": "C P6_3/mmc", "fit": 1}, "method": "One abrupt interface between two stoichiometric slabs in vacuum, at 0 K, with the film strained to the substrate. Indices are on the axes of each space group's standard setting. Each crystal was relaxed beforehand in r²SCAN+rVV10 in VASP. The learned potential PET-MAD ranked its faces and endings, and with D3 chose the arrangement, and but for magnetic metals and some other magnets set the film's thinning and inner displacements and each slab's far face, which DFT holds as they are. r²SCAN+rVV10 in our DFT code (PAW, 480 eV, dipole correction) relaxed up to 6 Å on each side of the interface, and the same atoms of each slab alone, for up to three pairs of endings. The values are those of the pair with the highest work of separation less the cost of its two cuts, which is the potential's less what the bare slabs gain in DFT. Band edges are those of the unstrained bulk crystals in HSE06, plus any spin–orbit shift from r²SCAN in VASP, lined up by the atoms' potentials in each slab's middle, and followed to the interface along any field there.", "check_against_measurements": {"summary": "The barriers were compared with published measurements on 249 pairs, whatever face was measured and with a pair's two barriers related by its measured gap, and were 0.45 eV off for electrons and 0.53 for holes (root mean square), with the largest misses on wide gaps. Their differences between two substrates under one metal beat predicting none, though for electrons only narrowly without the gaps of over 5 eV, but those between two metals on one substrate didn't: they were 0.44 eV off against 0.38, though 70% of those measured at 0.2 eV or more had the right sign. The works were compared with those of 62 pairs, mostly from liquid drops on ceramics or glass and then raised by 28% (the median by which the solid metals' calculated surface energies exceed their liquids' measured surface tensions), and were 0.76 J/m² too high on average, most of all on nitrides, SiC and diamond, and their differences were worse than predicting none (1.04 against 0.54 J/m²). The dipole is unchecked. Where two metals' barriers were calculated to differ by 0.65 eV or more, the measured difference was typically a third of that, so a ranking of metals is the calculation's, and may not hold in real contacts. The 25 electron barriers that were calculated at 0.6 eV or less, with 1.5 eV or more for holes, were 0.5 eV too low on average. About a fifth of the library was added after this comparison: most of its magnets, ordered alloys and semimetals, every crystal of over 24 atoms, and those with Pr, Nd or a noble gas. Eleven electron barriers with those metals, seven of them Cr's, were then 0.77 eV off, or 0.43 without Cr on BN, which was 2.2 eV too low. Three more were stopped unfinished.", "properties": {"electron barrier": {"bar": "missed, with an error in a change of substrate of 0.63 eV, against a bar of 0.40 and 1.31 for predicting no change", "least_change_taken_as_resolved": "0.65 eV"}, "hole barrier": {"bar": "missed, with an error in a change of substrate of 0.80 eV, against a bar of 0.40 and 1.71 for predicting no change", "least_change_taken_as_resolved": "0.8 eV"}}, "failed": {"a barrier's change between two metals on one substrate": "an error of 0.44 eV, against a bar of 0.40 and 0.38 for predicting no change", "work of separation": "an error in a change of 1.04 J/m², against a bar of 0.45 and 0.54 for predicting no change"}}, "known_limit": "Against measurements of liquid metals on crystals with a gap, this method's works of separation did worse than predicting no change. They are those of ideal, clean faces, and can be many times the measured ones, above all on diamond, SiC and nitrides.", "warnings": ["Nothing tests how far the two crystals would react in time, or whether this interface could be grown. Other faces, endings or oxygen contents can give very different values."], "caution": "Some of these results are doubtful; see the notes after them.", "substrate": {"formula": "SrZn2P2", "space_group": "P-3m1", "lattice_lengths_A": [4.068, 4.068, 7.079], "face": "(0001)", "cells_in_the_ending": 1, "outer_planes_before_relaxing": "Zn, P at 0.7 Å, Sr at 2.6 Å", "on_the_relaxed_bare_face": "each element's outermost atom lies at a depth of 0.0 Å for Zn, 0.3 Å for P and 2.4 Å for Sr", "hse06_gap_eV": 1.45, "r2scan_rvv10_gap_without_spin_orbit_coupling_eV": 1.05, "spin_orbit_coupling_included": true, "bare_ionisation_energy_eV": 5.01, "bare_electron_affinity_eV": 3.57}, "film": {"formula": "C", "space_group": "P6_3/mmc", "lattice_lengths_A": [2.456, 2.456, 6.64], "face": "(0001)", "cells_in_the_ending": 1, "outer_planes_before_relaxing": "C₂, C₂ at 3.3 Å", "note": "The lattice lengths are the unstrained crystal's, and the bare levels the strained film's.", "bare_work_function_eV": 3.85}, "fit": "3 cells of C(0001) on 1 of SrZn₂P₂(0001), with [01-10] along [11-20], in 14.3 Å² and 44 atoms; the film is strained by −4.4% and −4.4% in the plane and −2.2% along its normal", "values": {"electron_barrier_eV": 0.88, "hole_barrier_eV": 0.57, "work_of_separation_J_per_m2": 0.38, "shortest_distance_across_A": 3.53, "interface_dipole_eV": -0.6}, "standard_errors": {"electron_barrier_eV": 0.15, "hole_barrier_eV": 0.15, "interface_dipole_eV": 0.15}, "definitions": {"electron_barrier_eV": "The substrate's conduction edge less the Fermi level.", "hole_barrier_eV": "The Fermi level less the substrate's valence edge.", "work_of_separation_J_per_m2": "The energy to part the interface into two relaxed slabs, with the film still strained.", "shortest_distance_across_A": "The shortest distance between an atom of the substrate and one of the film.", "interface_dipole_eV": "How far joining raises the film's levels against the substrate's, from where a common vacuum level puts them.", "standard_errors": "Rough allowances for tied endings, a field in a slab, charge in r²SCAN's bands or a semimetal's gap on the k-mesh. They aren't statistical, and leave out the method's own error."}, "search": ["the learned potential PET-MAD, with D3's dispersion, relaxed 32 placings, and has a work of separation of 0.27 J/m² for this one", "SrZn₂P₂ ends, before relaxing and in one cell of its face, in Zn, P at 0.7 Å, Sr at 2.6 Å", "C ends, before relaxing and in one cell of its face, in C₂, C₂ at 3.3 Å"], "other_endings": [], "bonding": "shortest distance across 3.53 Å (C–Zn, the film's atom first); contacts within 1.17 times their covalent radii and 0.7 Å of both atoms' shortest: none", "structure": {"cell_A": [[4.068, 0.0, 0.0], [-2.034, 3.523, 0.0], [0.0, 0.0, 53.76]], "symbols": "Zn P Sr P Zn Zn P Sr P Zn Zn P Sr P Zn Zn P Sr P Zn C C C C C C C C C C C C C C C C C C C C C C C C", "substrate_atoms": 20, "positions_from_the_learned_potential_A": [[2.03, 1.18, 7.07], [-0.0, 2.35, 7.41], [4.07, 0.0, 9.48], [2.03, 1.17, 11.41], [-0.0, 2.35, 12.08], [2.03, 1.17, 13.92], [-0.0, 2.35, 14.59], [0.0, 0.0, 16.54], [2.03, 1.17, 18.49], [-0.0, 2.35, 19.16], [2.03, 1.17, 21.0], [-0.0, 2.35, 21.67], [0.0, 0.0, 23.62], [2.03, 1.17, 25.57], [-0.0, 2.35, 26.24], [2.03, 1.17, 28.08], [-0.0, 2.35, 28.75], [2.03, 3.52, 30.68], [2.03, 1.17, 32.72], [-0.01, 2.35, 33.08], [1.24, 0.06, 46.69], [2.59, 2.41, 46.69], [1.27, 0.06, 43.1], [3.98, 0.06, 43.1], [0.61, 1.21, 39.68], [4.0, 0.04, 39.68], [0.65, 1.18, 36.35], [3.36, 1.18, 36.36], [3.27, 1.24, 46.69], [2.59, 0.06, 46.69], [3.3, 1.24, 43.1], [1.94, 1.24, 43.1], [2.65, 2.39, 39.69], [1.97, 1.21, 39.68], [2.68, 2.36, 36.35], [1.32, 2.36, 36.36], [1.24, 2.41, 46.69], [0.56, 1.24, 46.69], [1.27, 2.41, 43.1], [-0.09, 2.41, 43.1], [2.65, 0.04, 39.68], [-0.06, 2.39, 39.68], [2.68, 0.01, 36.35], [1.32, 0.01, 36.35]], "relaxed_positions_A": [[2.03, 1.18, 7.07], [-0.0, 2.35, 7.41], [4.07, 0.0, 9.48], [2.03, 1.17, 11.41], [0.0, 2.35, 12.08], [2.03, 1.17, 13.92], [0.0, 2.35, 14.59], [0.0, 0.0, 16.54], [2.03, 1.17, 18.49], [0.0, 2.35, 19.16], [2.03, 1.17, 21.0], [0.0, 2.35, 21.67], [0.0, 0.0, 23.62], [2.03, 1.17, 25.57], [0.0, 2.35, 26.24], [2.03, 1.17, 28.08], [-0.0, 2.35, 28.74], [2.03, 3.52, 30.69], [2.03, 1.17, 32.74], [-0.0, 2.35, 33.1], [1.25, 0.07, 46.63], [2.61, 2.42, 46.63], [1.29, 0.08, 43.04], [4.0, 0.08, 43.04], [0.62, 1.22, 39.69], [4.01, 0.04, 39.69], [0.64, 1.18, 36.37], [3.35, 1.18, 36.37], [3.29, 1.25, 46.63], [2.61, 0.07, 46.63], [3.32, 1.25, 43.04], [1.96, 1.25, 43.04], [2.65, 2.39, 39.69], [1.97, 1.21, 39.69], [2.67, 2.35, 36.37], [1.32, 2.35, 36.37], [1.25, 2.42, 46.63], [0.58, 1.25, 46.63], [1.29, 2.43, 43.04], [-0.07, 2.42, 43.04], [2.65, 0.04, 39.69], [-0.06, 2.39, 39.69], [2.67, 0.0, 36.37], [1.32, 0.0, 36.37]], "largest_force_eV_per_A": 0.016}, "notes_on_the_results": {"warnings": ["C has few states at its Fermi level, which its faces, strain or doping can therefore move, and it's calculated without spin–orbit coupling. On this k-mesh its slab shows a gap of 0.30 eV, within which that level is unsure, and the standard errors allow half of it.", "The joined cell has rearranged, moving an atom of C in C by 1.3 Å, and another search could end elsewhere.", "Alone, the slab of C has rearranged, moving an atom of C by 1.3 Å, much as in the joined cell. Its bare levels are that slab's, and the work is measured against it."]}, "run_times": ["structure search with the learned potential PET-MAD and D3 (44 atoms): 120 s on 16 vCPUs (AMD EPYC).", "r²SCAN+rVV10 potentials and edges of a bulk crystal in our DFT code (5 atoms): 5 s on 16 vCPUs (AMD EPYC).", "HSE06 band edges of a bulk crystal in our DFT code (5 atoms): 10 s on 16 vCPUs (Intel Xeon).", "r²SCAN+rVV10 relaxation of a slab in our DFT code, 3 runs (20 to 44 atoms): 23 to 100 s each on 16 vCPUs (AMD EPYC, Intel Xeon).", "r²SCAN+rVV10 single point of a slab in our DFT code, 3 runs (20 to 44 atoms): 35 to 267 s each on 16 vCPUs (AMD EPYC)."]}